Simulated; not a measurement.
{"subject": "The ideal tensile strength of the Σ5 (310)[001] symmetric tilt boundary of Cu (fcc), with Ni in place of Cu", "series": ["Tensile strength of the Σ5 (310)[001] symmetric tilt boundary of Cu (fcc) with guests, at 4.9 atoms per nm²", "Tensile strength of grain boundaries of Cu (fcc) with Ni"], "method": "Plane-wave PAW DFT in VASP 6.6.1 (our patched build, which its runs name), at 0 K, without vibrations or spin–orbit coupling. A periodic bicrystal is stretched along its boundaries' normal, with its width held at the bulk's and no shear strain, and its atoms are relaxed at each step. The strength is the highest normal stress on that path. r²SCAN, PBEsol and RPBE each have a path of their own, on their own lattice and with their own random shaking. The cell is too small for a crack or a dislocation to start locally, so this is an ideal strength, far above a real one. The cell has 40 sites, is 3.6 Å across at its narrowest, and has two equivalent boundaries about 12 Å apart. Their starting form was proposed by a search on potentials, relaxed by DFT in our DFT code, and scaled to VASP's lattice. Strains count from that clean cell's height. Each boundary has one Ni atom for every 0.20 nm², started at the site that was lowest for it in a wider cell, though another may be lower at this coverage. Whether so much would gather there isn't tested. A large guest's path starts compressed, and that of a small one on a site may start stretched. The clean boundary is pulled in the same cell, which may be wider than its smallest repeat, and so weaker. The steps are of 3% strain, until the stress has fallen by a fifth, or for three steps after its highest. A bicrystal goes on past such a fall while it has slid more than it has opened, and for up to six steps after its highest while its stress is rising again. Two more, of 1.5% and 0.75%, then start from the highest point so far, and from any earlier peak that it fell a fifth from. Each step's start is shaken by 0.02 Å, and relaxed without symmetry, by an optimiser of ours, to 0.008 eV/Å, or until its stress is 30% under the highest. So a stress that is marked as not fully relaxed shows only where we stopped, and might have fallen to nothing. No test for saddles follows, and the highest point usually lies slightly past an instability. The datasets are Cu and Ni, the cutoff is 450 eV, and the Gaussian smearing is 0.15 eV. The bicrystal's mesh is 8×5×1. Stresses are corrected for the basis's own (Pulay) stress, which was found from the bulk's energies, and is +0.9 GPa in r²SCAN. The k-points that are listed for the lattice's runs are counted before the crystal's symmetry reduced them. The paths have no spin. r²SCAN's highest point is also solved from a start with parallel moments on its transition metals, though a rough first run in PBEsol can remove weak ones.", "known_errors": "In our tests, other shaking and a finer k-mesh changed 15 strengths of six boundaries by a median 2%, but one by over 10% (Cu with Bi), and moved Cu's stresses before the peak by up to 9% of its strength, and Al's by about 5%. Merely rerunning an Ir boundary that rearranges changed its strength by up to 12%. Doubling the cell's narrow side lowered the strength of Mo's Σ5 (310) by 11%, and made the Σ3 (111) of Mo and W give way sooner too, but didn't change that of NiAl's Σ5 (310). A second code, our DFT code, with the unstretched cell's height and shear relaxed, gave seven r²SCAN strengths from 5% lower to 0.5% higher. ", "lab_check": "This sort passed its lab check, of the sign of a guest's effect in metals, but with no margin. By the median of two or three boundaries, r²SCAN had the right sign for 36 of 37 pairs of guest and metal that mechanical tests find embrittled, and for 4 of 6 that they find strengthened. Three of those six changes are within 2% of zero, and it wrongly has Th weaken Ir by about 30%. Two more pairs had too few values. Most of the measurements are loose, and the strengths' sizes are unchecked.", "doubts": ["Some of these results are doubtful; see the notes after them."], "the_clean_boundary": {"strain_percent_and_stress_GPa": {"r²SCAN": [[0.0, 1.0], [3.0, 5.9], [6.0, 10.0], [9.0, 12.5], [12.0, 15.1], [15.0, 17.3], [15.75, 17.5], [16.5, 10.7, "not fully relaxed"], [18.0, 11.9, "not fully relaxed"], [21.0, 11.5, "not fully relaxed"], [24.0, 10.8, "not fully relaxed"]], "PBEsol": [[0.0, 0.9], [3.0, 6.2], [6.0, 10.4], [9.0, 13.7], [12.0, 16.0], [15.0, 18.0], [16.5, 18.6], [17.25, 11.4, "not fully relaxed"], [18.0, 12.5, "not fully relaxed"]], "RPBE": [[0.0, 0.6], [3.0, 4.5], [6.0, 7.5], [9.0, 9.6], [12.0, 11.4], [15.0, 12.7], [15.75, 12.6], [16.5, 8.4, "not fully relaxed"], [18.0, 8.3, "not fully relaxed"]]}, "strength_GPa": {"r²SCAN": 17.5, "PBEsol": 18.6, "RPBE": 12.7}, "r²SCAN_at_the_highest_stress": {"mean_sideways_stress_GPa": 12.2, "shear_stress_on_the_plane_GPa": 0.0}, "r²SCAN_structures": {"most_stretched_bond": {"atoms": "Cu–Cu", "length_A": {"at_0_percent": 2.89, "at_the_highest_stress": 4.15}, "its_nearer_atom_from_a_boundary_A": 0.0}, "roomiest_hole": {"at_0_percent": {"radius_to_the_nearest_nucleus_A": 2.0, "that_atom's_first_distance_from_a_boundary_A": 2}, "at_the_highest_stress": {"radius_to_the_nearest_nucleus_A": 2.2, "that_atom's_first_distance_from_a_boundary_A": 1}, "at_24_percent_not_fully_relaxed": {"radius_to_the_nearest_nucleus_A": 3.0, "that_atom's_first_distance_from_a_boundary_A": 2}}, "largest_sideways_slip_between_neighbours_A": {"at_the_highest_stress": 0.2, "at_24_percent_not_fully_relaxed": 2.2}}}, "the_boundary_with_Ni": {"strain_percent_and_stress_GPa": {"r²SCAN": [[0.0, 1.5], [3.0, 6.7], [6.0, 10.5], [9.0, 13.4], [12.0, 15.7], [15.0, 16.6], [15.75, 11.1, "not fully relaxed"], [16.5, 10.3, "not fully relaxed"], [18.0, 10.4, "not fully relaxed"]], "PBEsol": [[0.0, 1.5], [3.0, 7.0], [6.0, 11.1], [9.0, 14.1], [12.0, 16.5], [15.0, 18.4], [15.75, 18.6], [16.5, 12.3, "not fully relaxed"], [18.0, 12.2, "not fully relaxed"], [21.0, 11.6, "not fully relaxed"], [24.0, 10.7, "not fully relaxed"]], "RPBE": [[0.0, 1.1], [3.0, 5.1], [6.0, 8.0], [9.0, 10.2], [12.0, 11.9], [13.5, 12.6], [14.25, 12.7], [15.0, 8.3, "not fully relaxed"], [18.0, 8.1, "not fully relaxed"], [21.0, 7.7, "not fully relaxed"]]}, "strength_GPa": {"r²SCAN": 16.6, "PBEsol": 18.6, "RPBE": 12.7}, "r²SCAN_at_the_highest_stress": {"mean_sideways_stress_GPa": 11.8, "shear_stress_on_the_plane_GPa": 0.0}, "r²SCAN_structures": {"most_stretched_bond": {"atoms": "Cu–Cu", "length_A": {"at_0_percent": 2.93, "at_the_highest_stress": 4.25}, "its_nearer_atom_from_a_boundary_A": 0.0}, "roomiest_hole": {"at_0_percent": {"radius_to_the_nearest_nucleus_A": 2.0, "that_atom's_first_distance_from_a_boundary_A": 2}, "at_the_highest_stress": {"radius_to_the_nearest_nucleus_A": 2.2, "that_atom's_first_distance_from_a_boundary_A": 1}, "at_18_percent_not_fully_relaxed": {"radius_to_the_nearest_nucleus_A": 2.6, "that_atom's_first_distance_from_a_boundary_A": 0}}, "largest_sideways_slip_between_neighbours_A": {"at_the_highest_stress": 0.2, "at_18_percent_not_fully_relaxed": 1.1}}}, "result": {"strength_GPa": {"r²SCAN": 16.6, "PBEsol": 18.6, "RPBE": 12.7}, "change_from_the_clean_boundary_percent": {"r²SCAN": -5.1, "PBEsol": 0.2, "RPBE": -0.7}, "agreement": "The methods span 32% of the highest strength. In r²SCAN, PBEsol and RPBE it's within 10% of the clean boundary, which is too close to tell."}, "structure": {"about": "The bicrystal at its highest stress, relaxed in r²SCAN, in Cartesian Å. Its boundaries began near 0.5 and 0.0 of its height.", "cell": [[3.583, 0.0, 0.0], [0.0, 5.665, 0.0], [0.0, 0.0, 26.811]], "atoms": ["Cu 2.71 4.74 0.76", "Cu 0.91 0.82 -0.04", "Cu 0.92 3.02 1.33", "Cu 2.71 1.34 1.95", "Cu 0.92 5.32 2.54", "Cu 2.71 3.62 3.21", "Cu 0.92 1.93 3.85", "Cu 2.71 0.25 4.48", "Cu 0.92 4.23 5.10", "Cu 2.71 2.55 5.75", "Cu 0.92 0.85 6.37", "Cu 2.71 4.83 7.03", "Cu 0.92 3.16 7.65", "Cu 2.71 1.47 8.26", "Cu 0.92 5.42 8.88", "Cu 0.92 2.08 10.08", "Cu 2.71 0.35 10.69", "Cu 0.91 4.35 11.34", "Cu 2.71 2.66 11.94", "Cu 0.88 0.94 14.16", "Cu 2.68 4.85 13.36", "Cu 2.67 2.65 14.73", "Cu 0.88 4.33 15.35", "Cu 2.67 0.35 15.93", "Cu 0.88 2.05 16.61", "Cu 2.67 3.74 17.25", "Cu 0.88 5.43 17.88", "Cu 2.67 1.44 18.50", "Cu 0.88 3.12 19.14", "Cu 2.67 4.82 19.77", "Cu 0.88 0.84 20.42", "Cu 2.67 2.51 21.05", "Cu 0.88 4.20 21.65", "Cu 2.67 0.25 22.28", "Cu 2.67 3.59 23.48", "Cu 0.88 5.31 24.08", "Cu 2.68 1.31 24.74", "Cu 0.89 3.00 25.34", "Ni 2.71 3.74 9.53", "Ni 0.88 1.93 22.93"]}, "notes_on_the_results": {"doubts": ["In our wider cell the boundary hardly binds this guest, if at all, so it's unlikely to reach this coverage."]}, "run_times": ["r²SCAN stresses of the perfect crystal, for its lattice, in VASP (1 atoms): 138 s on 16 vCPUs (AMD EPYC).", "PBEsol stresses of the perfect crystal, for its lattice, in VASP (1 atoms): 50 s on 16 vCPUs (AMD EPYC).", "RPBE stresses of the perfect crystal, for its lattice, in VASP (1 atoms): 86 s on 16 vCPUs (AMD EPYC).", "r²SCAN relaxation in VASP, 20 runs (40 atoms): 963 to 6,742 s each on 32 vCPUs (AMD EPYC, Intel Xeon).", "r²SCAN single point from other starting moments in VASP (40 atoms): 1,259 s on 32 vCPUs (AMD EPYC).", "PBEsol relaxation in VASP, 20 runs (40 atoms): 345 to 6,182 s each on 32 vCPUs (AMD EPYC, Intel Xeon).", "RPBE relaxation in VASP, 19 runs (40 atoms): 628 to 2,500 s each on 32 vCPUs (AMD EPYC, Intel Xeon)."]}